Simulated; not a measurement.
{"material": "Rh2P", "structure_type": "space group Fm-3m", "space_group": "Fm-3m (225)", "method": "Plane-wave PAW DFT, on a perfect, fully ordered crystal. r²SCAN, PBEsol and RPBE each relaxed it at 0 K within its space group, and searched its primitive cell for a lower electronic or magnetic state. Each keeps its own lattice. The main method is r²SCAN, whose lattice and moments any further method takes, with no such search. Spin–orbit coupling is left out unless it's named. The values are thermal means at 295 K over the interpolated bands' Fermi surface, of both spins. ρλ is the resistivity times the mean free path if every state has the same path, and at equal specularity and reflection a lower one usually means that walls and grain boundaries cost less. Its mean is that of the mean conductivity. The ballistic conductance is per area of the named plane. Sheets are counted in the double-zone scheme where the space group sticks bands together. These values have no lab check of their own.", "conventional_cell_by_method": {"r²SCAN": {"a_A": 5.5073}, "PBEsol": {"a_A": 5.4836}, "RPBE": {"a_A": 5.5757}}, "primitive_cell_in_r²SCAN": {"vectors_A": [[0.0, 2.7537, 2.7537], [2.7537, 0.0, 2.7537], [2.7537, 2.7537, 0.0]], "fractional_sites": [["Rh", 0.25, 0.25, 0.25], ["Rh", 0.75, 0.75, 0.75], ["P", 0.0, 0.0, 0.0]]}, "by_method": {"r²SCAN": {"rho_lambda_1e-16_ohm_m2": 9.59, "ballistic_conductance_1e15_S_m2": {"(001)": 0.8, "(110)": 0.771, "(111)": 0.782, "mean over all planes": 0.782}, "area_of_both_spins_per_A2": 31.9, "mean_speed_1e5_m_s": 9.2, "states_per_eV_and_atom": 0.303}, "PBEsol": {"rho_lambda_1e-16_ohm_m2": 9.52, "ballistic_conductance_1e15_S_m2": {"(001)": 0.804, "(110)": 0.778, "(111)": 0.789, "mean over all planes": 0.787}, "area_of_both_spins_per_A2": 32.1, "mean_speed_1e5_m_s": 9.0, "states_per_eV_and_atom": 0.307}, "RPBE": {"rho_lambda_1e-16_ohm_m2": 9.86, "ballistic_conductance_1e15_S_m2": {"(001)": 0.78, "(110)": 0.75, "(111)": 0.761, "mean over all planes": 0.761}, "area_of_both_spins_per_A2": 31.0, "mean_speed_1e5_m_s": 8.4, "states_per_eV_and_atom": 0.335}, "r²SCAN with spin–orbit coupling": {"rho_lambda_1e-16_ohm_m2": 9.64, "ballistic_conductance_1e15_S_m2": {"(001)": 0.798, "(110)": 0.767, "(111)": 0.779, "mean over all planes": 0.778}, "area_of_both_spins_per_A2": 31.7, "mean_speed_1e5_m_s": 9.12, "states_per_eV_and_atom": 0.304}, "LAK": {"rho_lambda_1e-16_ohm_m2": 9.61, "ballistic_conductance_1e15_S_m2": {"(001)": 0.8, "(110)": 0.769, "(111)": 0.78, "mean over all planes": 0.78}, "area_of_both_spins_per_A2": 31.8, "mean_speed_1e5_m_s": 9.18, "states_per_eV_and_atom": 0.304}, "TASK": {"rho_lambda_1e-16_ohm_m2": 9.62, "ballistic_conductance_1e15_S_m2": {"(001)": 0.8, "(110)": 0.769, "(111)": 0.78, "mean over all planes": 0.78}, "area_of_both_spins_per_A2": 31.8, "mean_speed_1e5_m_s": 9.6, "states_per_eV_and_atom": 0.291}, "HSE06": {"rho_lambda_1e-16_ohm_m2": 9.67, "ballistic_conductance_1e15_S_m2": {"(001)": 0.792, "(110)": 0.764, "(111)": 0.776, "mean over all planes": 0.775}, "area_of_both_spins_per_A2": 31.6, "mean_speed_1e5_m_s": 10.8, "states_per_eV_and_atom": 0.255}}, "mean_rho_lambda": {"range_across_methods_as_percent_of_their_mean": 3.4, "over_copper's_in_the_same_functional": {"r²SCAN": 1.46, "PBEsol": 1.46, "RPBE": 1.42, "r²SCAN with spin–orbit coupling": 1.46, "LAK": 1.46, "TASK": 1.46, "HSE06": 1.47}}, "sheets_in_r²SCAN_at_0_K_with_at_least_1_percent_of_the_area": [{"copies": 1, "form": "closed, around holes", "percent_of_the_area": 59.0, "mean_speed_1e5_m_s": 9.98}, {"copies": 1, "form": "closed, around holes", "percent_of_the_area": 34.0, "mean_speed_1e5_m_s": 8.08}, {"copies": 1, "form": "closed, around holes", "percent_of_the_area": 6.5, "mean_speed_1e5_m_s": 7.77}], "percent_of_the_projected_states_within_0.1_eV_of_the_Fermi_level_in_r²SCAN": {"Rh s": 4, "Rh p": 5, "Rh d": 74, "P s": 3, "P p": 13, "P d": 1}, "run_times": ["r²SCAN relaxation of the crystal, with a search for lower electronic states, in the DFT code (3 atoms): 43 s on 32 vCPUs (Intel Xeon).", "PBEsol relaxation of the crystal, with a search for lower electronic states, in the DFT code (3 atoms): 21 s on 32 vCPUs (AMD EPYC 9755).", "RPBE relaxation of the crystal, with a search for lower electronic states, in the DFT code (3 atoms): 18 s on 32 vCPUs (Intel Xeon).", "r²SCAN Fermi surface, in the DFT code (3 atoms): 5 s on 16 vCPUs (AMD EPYC).", "PBEsol Fermi surface, in the DFT code (3 atoms): 7 s on 16 vCPUs (AMD EPYC 9755).", "RPBE Fermi surface, in the DFT code (3 atoms): 4 s on 16 vCPUs (AMD EPYC).", "r²SCAN with spin–orbit coupling Fermi surface, in the DFT code (3 atoms): 7 s on 16 vCPUs (AMD EPYC).", "LAK Fermi surface, in the DFT code (3 atoms): 6 s on 16 vCPUs (AMD EPYC).", "TASK Fermi surface, in the DFT code (3 atoms): 9 s on 16 vCPUs (AMD EPYC 9755).", "HSE06 Fermi surface, in the DFT code (3 atoms): 11 s on 16 vCPUs (AMD EPYC)."]}